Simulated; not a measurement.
{"series": "Adsorption of GeCl4 on bare oxides", "what_changes": "the oxide", "about": "These values are gathered from the members' own records, and the series may have further members that aren't given here. A pair of members is compared in the methods that have both. The methods disagree on it if two put it in opposite orders, each by more than any stated margin, and it's otherwise too close to tell if one is within that margin. Signs are counted likewise. A percentage is null where the mean size is within the margin. Agreement between methods doesn't show that they're right.", "quantities": [{"quantity": "adsorption energy, in eV", "methods_and_checks": ["Plane-wave PAW DFT, with one adsorbate in a periodic slab's cell. A learned potential proposed the poses, r²SCAN+rVV10 relaxed the best, and the other functionals took its lowest structure, which they relaxed again on metals and left as it was elsewhere, so another form may be lower in them. Each value is for the lowest structure found in which the adsorbate stays whole, counted from the clean slab and the free adsorbate, and is negative for binding. A member that reacted in every start, or in effect in its lowest structure, is missing. Reactions weren't searched for and no barrier was calculated, so a member with no remark on a lower product may be only metastable too. Members can also differ in their cell, as each one's coverage shows, and unlike surfaces in their slab's thickness and in how fully they're ended."], "members": [{"member": "bare α-Al₂O₃(0001)", "note": "0.7 per nm²; Cl partly bonded to the surface's Al at 2.74 Å; the search also met a lower product of a reaction, at -1.97 eV in r²SCAN+rVV10; its class is unchecked against measurements", "r²SCAN+rVV10": -0.78, "rev-vdW-DF2": -0.66, "RPBE-D3": -0.62, "HSE06-D3": -0.95, "ωB97M-V": -0.81}, {"member": "bare anatase TiO₂(101)", "note": "0.9 per nm²; Cl bonded to the surface's Ti at 2.97 Å; the search also met a lower product of a reaction, at -1.26 eV in r²SCAN+rVV10; its class is unchecked against measurements", "r²SCAN+rVV10": -0.71, "rev-vdW-DF2": -0.56, "RPBE-D3": -0.56, "HSE06-D3": -0.86, "ωB97M-V": -0.76}, {"member": "bare monoclinic ZrO₂(-111)", "note": "0.8 per nm²; Cl bonded to the surface's Zr at 2.61 Å; the search also met a lower product of a reaction, at -2.49 eV in r²SCAN+rVV10; its class is unchecked against measurements", "r²SCAN+rVV10": -1.77, "rev-vdW-DF2": -1.42, "RPBE-D3": -1.15, "HSE06-D3": -2.01, "ωB97M-V": -1.87}, {"member": "bare monoclinic HfO₂(-111)", "note": "0.8 per nm²; Cl bonded to the surface's Hf at 2.59 Å; the search also met a lower product of a reaction, at -2.54 eV in r²SCAN+rVV10; its class is unchecked against measurements", "r²SCAN+rVV10": -1.83, "rev-vdW-DF2": -1.44, "RPBE-D3": -1.15, "HSE06-D3": -2.02, "ωB97M-V": -1.91}], "agreement": {"margin": 0.05, "all methods": {"on_each_member's_sign": {"agree": 4, "disagree": 0}, "on_each_pair's_order": {"agree": 4, "disagree": 0, "too_close_to_tell": 2}}, "rev-vdW-DF2 against r²SCAN+rVV10": {"on_each_member's_sign": {"agree": 4, "disagree": 0}, "on_each_pair's_order": {"agree": 5, "disagree": 0, "too_close_to_tell": 1}, "mean_difference": 0.253, "mean_absolute_difference_as_percent_of_the_mean_size": 19.8, "mean_absolute_difference_in_changes_between_members_as_percent_of_their_mean_size": 23.2}, "RPBE-D3 against r²SCAN+rVV10": {"on_each_member's_sign": {"agree": 4, "disagree": 0}, "on_each_pair's_order": {"agree": 5, "disagree": 0, "too_close_to_tell": 1}, "mean_difference": 0.403, "mean_absolute_difference_as_percent_of_the_mean_size": 31.6, "mean_absolute_difference_in_changes_between_members_as_percent_of_their_mean_size": 47.1}, "HSE06-D3 against r²SCAN+rVV10": {"on_each_member's_sign": {"agree": 4, "disagree": 0}, "on_each_pair's_order": {"agree": 5, "disagree": 0, "too_close_to_tell": 1}, "mean_difference": -0.187, "mean_absolute_difference_as_percent_of_the_mean_size": 14.7, "mean_absolute_difference_in_changes_between_members_as_percent_of_their_mean_size": 6.7}, "ωB97M-V against r²SCAN+rVV10": {"on_each_member's_sign": {"agree": 4, "disagree": 0}, "on_each_pair's_order": {"agree": 4, "disagree": 0, "too_close_to_tell": 2}, "mean_difference": -0.065, "mean_absolute_difference_as_percent_of_the_mean_size": 5.1, "mean_absolute_difference_in_changes_between_members_as_percent_of_their_mean_size": 5.5}}}]}